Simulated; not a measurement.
{"formula": "Zr5AgGe3", "space_group": "P6_3/mcm", "property": "Bader charges", "method": {"name": "r²SCAN, with Bader's analysis of the density", "program": "our DFT code", "known_error": "In our tests on over 100 crystals, our DFT code's and VASP's mean charges of an element differed by 0.01 e in the median, and by about 0.3 e at most, in perchlorates, where our DFT code's match a calculation with all the electrons."}, "notes": ["Sites are numbered by element in the order of the structure's list, and are given only where an element's atoms differ by 0.05 e or more.", "A Bader charge is not an oxidation state: in a salt it's usually smaller, and in an alloy it also counts how the atoms share the space.", "Our own script averages the atoms' charges, and gives any maximum of the density on a bond between two like atoms of a non-metal or metalloid to those atoms.", "Electrons between the atoms, as in an electride, count as an atom's unless the density has a maximum there."], "structure": {"cell": {"a": 8.361, "c": 5.723}, "sites": [["Zr", "4d", "1/3", "2/3", 0], ["Zr", "6g", 0.2955, 0, 0.25], ["Ag", "2b", 0, 0, 0], ["Ge", "6g", 0.6295, 0, 0.25]], "relaxed_in": "r²SCAN", "starting_structure": "a guess, made by putting other elements into another crystal's structure, and relaxing or resizing it with learned potentials"}, "values": {"mean_charges_e": {"Zr": 1.16, "Ag": -0.79, "Ge": -1.67}, "charges_of_unlike_sites_e": {"Zr1": 0.92, "Zr2": 1.32}, "mean_basin_volumes_Å3": {"Zr": 16.0, "Ag": 20.1, "Ge": 24.3}}, "ground_state": {"method": "r²SCAN", "program": "our DFT code", "energy_above_hull_meV_per_atom": 100, "magnetic_order": "none"}, "run_times": {"this_property": ["Our DFT code, r²SCAN single point with Bader charges (18 atoms, 324 k-points): 60 s on 4 vCPUs (Intel Xeon)."]}}